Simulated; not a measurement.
{"material": "amorphous Si₇₁Sr₁₉Ta₁₀ oxynitride with 33% N", "family": "silicate, aluminate and oxynitride glasses", "design": {"Al": 0, "Mg": 0, "Sr": 19, "La": 0, "Y": 0, "Sc": 0, "Ta": 10, "Ti": 0, "nitrogen": 33}, "nominal_atomic_percent": {"Si": 27.34, "Sr": 7.32, "Ta": 3.85, "O": 41.2, "N": 20.29}, "method": "One small cell of this glass, which a learned potential quenched from the melt. r²SCAN in the DFT code relaxed the atoms without spin, in a cell whose volume the potential had set, and HSE06 was run on the result. A gap lies between a cell's highest filled and lowest empty levels at Γ, so tail and defect states count. The formation energy is from the elements' crystals and O₂ and N₂ molecules, with no correction. The quench is many orders of magnitude faster than any real melt's, and the glass has no hydrogen or pores, so a deposited film may be denser or lighter. This composition may crystallise, unmix or lose nitrogen when it is really melted.", "check_against_measurements": "None of these values has been checked against measurements.", "atoms_in_the_cell": {"N": 15, "O": 33, "Si": 21, "Sr": 6, "Ta": 3}, "shows_crystalline_order": false, "formation_energy_ev_per_atom": -2.364, "r2scan_gap_ev": 3.531, "hse06_gap_ev": 4.505, "relaxation": {"converged": true, "steps": 7, "energy_change_ev": -0.232, "largest_force_left_ev_per_angstrom": 0.049}, "structure_from_the_learned_potential": {"cubic_cell_side_angstrom": 10.301, "positions_angstrom": {"N": [[6.895, 9.52, 6.126], [6.905, 8.922, 0.989], [8.852, 0.523, 2.086], [2.368, 6.807, 8.213], [6.886, 1.606, 7.678], [8.869, 3.383, 6.289], [5.368, 3.357, 9.721], [0.262, 0.434, 4.589], [9.904, 6.684, 2.356], [1.406, 0.916, 2.132], [6.094, 0.776, 2.631], [9.219, 0.639, 7.293], [3.337, 9.033, 6.665], [5.32, 8.858, 4.348], [8.86, 3.085, 9.085]], "O": [[7.479, 9.299, 8.712], [3.932, 7.887, 10.22], [9.337, 2.825, 3.624], [1.343, 8.616, 2.958], [4.174, 4.379, 4.314], [6.378, 6.845, 6.17], [3.99, 0.962, 8.127], [1.56, 0.797, 7.001], [7.288, 5.829, 2.184], [6.804, 3.577, 4.234], [1.297, 7.409, 0.358], [4.96, 1.942, 5.134], [0.505, 8.733, 6.606], [3.098, 2.582, 0.711], [3.376, 3.607, 7.582], [9.779, 5.362, 10.257], [5.726, 3.946, 6.605], [2.108, 3.451, 2.955], [2.974, 10.12, 4.207], [0.648, 6.827, 4.831], [8.73, 5.269, 4.383], [1.997, 5.321, 6.46], [7.944, 0.986, 4.611], [4.254, 4.66, 1.721], [0.562, 3.025, 0.642], [9.23, 7.983, 10.213], [3.116, 4.944, 9.699], [3.166, 7.388, 4.875], [6.94, 6.841, 9.422], [7.786, 7.706, 4.05], [0.994, 4.163, 8.458], [2.137, 9.427, 9.038], [2.328, 6.038, 2.882]], "Si": [[2.791, 10.238, 7.715], [10.113, 6.804, 0.658], [7.579, 0.026, 7.431], [8.386, 6.38, 3.214], [6.662, 8.094, 5.22], [1.033, 7.04, 3.277], [1.768, 2.441, 1.653], [3.978, 3.874, 0.244], [1.52, 10.186, 3.424], [0.206, 0.016, 6.317], [3.205, 4.666, 3.005], [10.23, 3.868, 9.65], [9.246, 1.14, 3.625], [8.536, 2.319, 7.583], [7.309, 10.24, 1.858], [2.471, 7.824, 9.595], [5.388, 3.547, 5.061], [7.604, 8.205, 9.958], [8.417, 3.704, 4.713], [2.446, 4.961, 8.13], [3.75, 8.91, 5.008]], "Sr": [[7.367, 3.622, 1.11], [5.223, 7.256, 1.859], [0.09, 0.12, 0.105], [5.168, 7.851, 8.067], [1.339, 3.129, 5.779], [7.685, 5.35, 7.556]], "Ta": [[1.863, 7.282, 6.318], [5.083, 2.603, 8.016], [6.103, 0.512, 4.488]]}}, "structure_relaxed_by_dft": {"cubic_cell_side_angstrom": 10.301, "positions_angstrom": {"N": [[6.903, 9.522, 6.098], [6.923, 8.932, 0.953], [8.811, 0.543, 2.112], [2.388, 6.798, 8.213], [6.89, 1.603, 7.671], [8.852, 3.398, 6.313], [5.357, 3.359, 9.667], [0.239, 0.429, 4.576], [9.912, 6.678, 2.36], [1.444, 0.887, 2.104], [6.081, 0.726, 2.695], [9.231, 0.652, 7.274], [3.313, 9.002, 6.67], [5.305, 8.849, 4.351], [8.894, 3.024, 9.121]], "O": [[7.534, 9.301, 8.686], [3.921, 7.88, 10.234], [9.326, 2.834, 3.637], [1.349, 8.604, 2.981], [4.208, 4.437, 4.295], [6.368, 6.852, 6.192], [3.978, 0.948, 8.112], [1.557, 0.797, 6.985], [7.325, 5.804, 2.144], [6.801, 3.605, 4.237], [1.305, 7.392, 0.365], [4.938, 2.003, 5.177], [0.498, 8.726, 6.581], [3.126, 2.55, 0.679], [3.379, 3.623, 7.612], [9.794, 5.338, 10.263], [5.735, 3.974, 6.618], [2.161, 3.438, 2.933], [2.945, 10.12, 4.244], [0.663, 6.772, 4.818], [8.717, 5.273, 4.399], [1.962, 5.322, 6.468], [7.906, 1.051, 4.652], [4.291, 4.632, 1.697], [0.596, 3.006, 0.657], [9.244, 7.959, 10.2], [3.082, 4.939, 9.727], [3.151, 7.393, 4.857], [6.948, 6.856, 9.404], [7.739, 7.673, 4.019], [0.994, 4.154, 8.465], [2.118, 9.425, 9.038], [2.357, 6.037, 2.848]], "Si": [[2.772, 10.22, 7.71], [10.12, 6.786, 0.656], [7.598, 0.025, 7.394], [8.388, 6.364, 3.208], [6.646, 8.086, 5.217], [1.048, 7.025, 3.278], [1.816, 2.417, 1.643], [3.969, 3.862, 0.218], [1.515, 10.182, 3.425], [0.206, 0.014, 6.311], [3.238, 4.669, 2.977], [10.254, 3.844, 9.67], [9.2, 1.154, 3.654], [8.528, 2.314, 7.596], [7.288, 10.215, 1.882], [2.471, 7.819, 9.591], [5.399, 3.593, 5.071], [7.632, 8.208, 9.931], [8.408, 3.707, 4.73], [2.432, 4.982, 8.141], [3.747, 8.908, 5.011]], "Sr": [[7.354, 3.575, 1.132], [5.243, 7.324, 1.862], [0.027, 0.178, 0.105], [5.187, 7.916, 8.092], [1.281, 3.15, 5.828], [7.733, 5.41, 7.529]], "Ta": [[1.858, 7.3, 6.297], [5.05, 2.588, 7.973], [6.073, 0.54, 4.544]]}}, "run_times": ["a learned potential's quench at 7 K/ps in LAMMPS, 4 melts to a run, 4 runs (399 to 403 atoms): 3,871 to 4,045 s each on 4 vCPUs (AMD EPYC).", "a learned potential's quench of 6 small cells in LAMMPS (83 atoms): 432 s on 4 vCPUs (AMD EPYC).", "r²SCAN relaxation, 6 runs (78 to 83 atoms): 39 to 71 s each on 16 vCPUs (Intel Xeon).", "r²SCAN single point, 6 runs (78 to 83 atoms): 8 to 17 s each on 16 vCPUs (Intel Xeon).", "HSE06 single point, 6 runs (78 to 83 atoms): 21 to 41 s each on 16 vCPUs (Intel Xeon)."]}